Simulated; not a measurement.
{"material": "P6₃/mmc InGaO₃(0001) on P6₃/mmc MoS₂(0001)", "family": "junctions of semiconductors and insulators", "design": {"substrate": "MoS2", "film": "InGaO3", "fit": 1}, "method": "One abrupt interface between two stoichiometric slabs in vacuum, at 0 K, with the film strained to the substrate. Each crystal was relaxed beforehand in r²SCAN+rVV10 in VASP. The learned potential PET-MAD ranked its faces and endings, and with D3 chose the arrangement, and but for a ferromagnet set the film's thinning and inner displacements and each slab's far face, which DFT holds as they are. r²SCAN+rVV10 in our DFT code (PAW, 480 eV, dipole correction) relaxed up to 6 Å on each side of the interface, and the same atoms of each slab alone, for up to three pairs of endings. The values are those of the pair with the highest work of separation less what its two cuts cost in the potential. Band edges are those of the unstrained bulk crystals in HSE06, plus any spin–orbit shift from r²SCAN in VASP, lined up by the atoms' potentials in each slab's middle, and followed to the interface along any field there.", "check_against_measurements": {"summary": "The valence offsets were compared with published measurements on 103 pairs, whatever face was measured, and the conduction offsets on 40, many of them derived from measured gaps. They were 0.91 and 0.93 eV off (root mean square). Half of the valence offsets were within 0.38 eV, but 19 missed by over 1 eV, and the worst by 3.9 eV. Sorted afterwards, those with a face that is said to be made neutral by a partly filled plane, or with a warning of a field, did no better than predicting no change, and those with a gap of over 6 eV were about 1.2 eV off. The work and the dipole are unchecked. About a fifth of the library was added after this comparison: most of its magnets, ordered alloys and semimetals, every crystal of over 24 atoms, and those with Pr, Nd or a noble gas.", "properties": {"valence offset": {"bar": "missed, with a mean error in a change of 0.92 eV, against a bar of 0.35 and 1.76 for predicting no change", "least_change_taken_as_resolved": "0.95 eV"}, "conduction offset": {"bar": "missed, with a mean error in a change of 0.70 eV, against a bar of 0.35 and 1.42 for predicting no change", "least_change_taken_as_resolved": "0.95 eV"}}}, "warnings": ["InGaO₃'s bare levels, and so the dipole, are those of its partly filled plane, and may be far from a real surface's.", "Nothing tests whether the two crystals would react, or whether this interface could be grown. Other faces, endings or oxygen contents can give very different values."], "caution": "Some of these results are doubtful; see the notes after them.", "substrate": {"formula": "MoS2", "space_group": "P6_3/mmc", "lattice_lengths_A": [3.175, 3.175, 12.402], "face": "(0001)", "cells_in_the_ending": 1, "outer_planes_before_relaxing": "S, Mo at 1.6 Å", "hse06_gap_eV": 1.45, "spin_orbit_coupling_included": true, "bare_ionisation_energy_eV": 5.73, "bare_electron_affinity_eV": 4.29}, "film": {"formula": "InGaO3", "space_group": "P6_3/mmc", "lattice_lengths_A": [3.322, 3.322, 12.027], "face": "(0001)", "cells_in_the_ending": 2, "outer_planes_before_relaxing": "GaO, O₂ at 2.0 Å", "hse06_gap_eV": 3.3, "spin_orbit_coupling_included": true, "bare_ionisation_energy_eV": 10.17, "bare_electron_affinity_eV": 6.87}, "fit": "2 cells of InGaO₃(0001) on 2 of MoS₂(0001), with [2-1-10] along [11-20], in 17.5 Å² and 54 atoms; the film is strained by −4.4% and −4.4% in the plane and +4.0% along its normal", "values": {"valence_offset_eV": -3.79, "conduction_offset_eV": -1.94, "work_of_separation_J_per_m2": 0.29, "shortest_distance_across_A": 3.07, "interface_dipole_eV": 0.65, "alignment": "a broken gap (type III), with the lower conduction edge in InGaO₃ and the higher valence edge in MoS₂"}, "standard_errors": {"valence_offset_eV": 0.2, "conduction_offset_eV": 0.2}, "definitions": {"valence_offset_eV": "The film's valence edge less the substrate's.", "conduction_offset_eV": "The film's conduction edge less the substrate's.", "work_of_separation_J_per_m2": "The energy to part the interface into two relaxed slabs, with the film still strained.", "shortest_distance_across_A": "The shortest distance between an atom of the substrate and one of the film.", "interface_dipole_eV": "How far joining raises the film's levels against the substrate's, from where a common vacuum level puts them.", "standard_errors": "Rough allowances for tied endings, a field in a slab or charge in r²SCAN's bands. They aren't statistical, and leave out the method's own error."}, "search": ["the learned potential PET-MAD, with D3's dispersion, relaxed 32 placings, and has a work of separation of 0.48 J/m² for this one", "MoS₂ ends, before relaxing and in one cell of its face, in S, Mo at 1.6 Å", "InGaO₃(0001) is made neutral by a partly filled outer plane, and ends, before relaxing and in 2 cells of its face, in GaO, O₂ at 2.0 Å"], "other_endings": [], "bonding": "shortest distance across 3.07 Å (O–S, the film's atom first); contacts within 1.17 times their covalent radii and 0.7 Å of both atoms' shortest: none", "structure": {"cell_A": [[3.175, 0.0, 0.0], [0.0, 5.499, 0.0], [0.0, 0.0, 57.6]], "symbols": "S Mo S S Mo S S Mo S S Mo S S Mo S S Mo S S Mo S S Mo S Ga O O O In In O O Ga O Ga O O O In In O O Ga O Ga O O O In In O O O Ga", "substrate_atoms": 24, "positions_from_the_learned_potential_A": [[1.59, 0.92, 6.94], [3.17, 1.83, 8.5], [1.59, 0.92, 10.06], [3.17, 1.83, 13.11], [1.59, 0.92, 14.66], [3.17, 1.83, 16.22], [1.59, 0.92, 19.31], [3.17, 1.83, 20.86], [1.59, 0.92, 22.42], [1.61, 2.73, 25.42], [0.03, 1.81, 26.97], [1.61, 2.71, 28.52], [3.17, 3.67, 6.94], [1.59, 4.58, 8.5], [3.17, 3.67, 10.06], [1.59, 4.58, 13.11], [-0.0, 3.67, 14.66], [1.59, 4.58, 16.22], [-0.0, 3.67, 19.31], [1.59, 4.58, 20.86], [-0.0, 3.67, 22.42], [0.03, 5.47, 25.43], [1.61, 4.56, 26.98], [0.03, 5.48, 28.54], [0.72, 0.61, 49.86], [2.3, 0.52, 50.66], [2.31, 4.21, 48.13], [0.72, 1.3, 48.16], [0.72, 3.24, 47.12], [2.31, 0.43, 46.89], [0.72, 5.02, 45.83], [2.31, 2.31, 45.92], [0.72, 5.04, 43.88], [0.72, 3.21, 43.88], [2.31, 2.29, 43.88], [2.31, 0.46, 43.88], [0.73, 5.04, 41.89], [2.31, 2.29, 41.89], [0.73, 3.21, 40.76], [2.31, 0.46, 40.76], [2.31, 4.12, 39.62], [0.72, 1.37, 39.62], [2.31, 4.12, 37.63], [0.73, 3.21, 37.63], [0.73, 1.37, 37.63], [2.31, 0.46, 37.63], [2.3, 4.2, 35.67], [0.73, 1.3, 35.57], [0.68, 3.21, 34.69], [2.38, 0.47, 34.34], [0.92, 4.9, 33.29], [2.18, 2.41, 33.38], [0.05, 3.57, 31.03], [1.64, 3.61, 31.89]], "relaxed_positions_A": [[1.59, 0.92, 6.94], [3.17, 1.83, 8.5], [1.59, 0.92, 10.06], [3.17, 1.83, 13.11], [1.59, 0.92, 14.66], [3.17, 1.83, 16.22], [1.59, 0.92, 19.31], [3.17, 1.83, 20.86], [1.59, 0.92, 22.42], [1.61, 2.74, 25.46], [0.02, 1.82, 27.01], [1.61, 2.73, 28.56], [3.17, 3.67, 6.94], [1.59, 4.58, 8.5], [3.17, 3.67, 10.06], [1.59, 4.58, 13.11], [0.0, 3.67, 14.66], [1.59, 4.58, 16.22], [0.0, 3.67, 19.31], [1.59, 4.58, 20.86], [0.0, 3.67, 22.42], [0.02, 5.48, 25.47], [1.61, 4.57, 27.03], [0.02, 5.5, 28.58], [0.71, 0.61, 49.9], [2.3, 0.52, 50.69], [2.31, 4.21, 48.16], [0.72, 1.3, 48.19], [0.72, 3.24, 47.16], [2.3, 0.43, 46.92], [0.72, 5.02, 45.86], [2.31, 2.31, 45.95], [0.72, 5.04, 43.92], [0.72, 3.21, 43.91], [2.31, 2.29, 43.92], [2.31, 0.46, 43.91], [0.72, 5.04, 41.92], [2.31, 2.29, 41.92], [0.72, 3.21, 40.79], [2.31, 0.46, 40.79], [2.31, 4.12, 39.66], [0.72, 1.37, 39.66], [2.31, 4.12, 37.66], [0.72, 3.2, 37.66], [0.72, 1.37, 37.66], [2.31, 0.46, 37.66], [2.3, 4.19, 35.71], [0.73, 1.3, 35.62], [0.68, 3.21, 34.72], [2.39, 0.46, 34.36], [0.91, 4.9, 33.34], [2.18, 2.4, 33.42], [0.06, 3.55, 31.09], [1.65, 3.58, 31.9]], "largest_force_eV_per_A": 0.016}, "notes_on_the_results": {"warnings": ["The slab of InGaO₃ carries a field, by which its levels are put 0.13 eV lower at the interface than in its middle. The values are less sure for that.", "In the slab of InGaO₃, the elements' potentials have shifted from the bulk's by amounts that differ by 0.43 eV, and their mean places its edges.", "In r²SCAN's narrower gaps the two crystals' bands overlap, so charge that passes between them may make the offsets too small.", "The interface has rearranged, moving an atom of S in MoS₂ by 1.8 Å and an atom of Ga in InGaO₃ by 1.5 Å. The work includes that, and another search could end elsewhere."]}, "run_times": ["structure search with the learned potential PET-MAD and D3 (54 atoms): 118 s on 16 vCPUs (Intel Xeon).", "r²SCAN+rVV10 potentials and edges of a bulk crystal in our DFT code, 2 runs (6 to 10 atoms): 5 to 6 s each on 16 vCPUs (AMD EPYC, Intel Xeon).", "HSE06 band edges of a bulk crystal in our DFT code, 2 runs (6 to 10 atoms): 6 to 8 s each on 16 vCPUs (AMD EPYC).", "r²SCAN+rVV10 relaxation of a slab in our DFT code, 3 runs (24 to 54 atoms): 13 to 162 s each on 16 vCPUs (AMD EPYC, Intel Xeon).", "r²SCAN+rVV10 single point of a slab in our DFT code, 3 runs (24 to 54 atoms): 13 to 213 s each on 16 vCPUs (AMD EPYC, Intel Xeon)."]}